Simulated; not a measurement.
{"material": "ZrO2 with Si on 12.5% of the cation sites, as a (001) film at +2% biaxial strain", "wanted": "its polar phase's reversal", "method": "Plane-wave PAW r²SCAN+rVV10 relaxations, in a cell of 96 sites, from starts that the learned potential PET-MAD proposed.", "no_result": "No stress-free polar phase was found for this composition, so there was no plane from which to strain a film.", "run_times": ["one phase's search with PET-MAD, and its r²SCAN+rVV10 relaxations, 5 runs (96 atoms): 270 to 745 s each on 4 vCPUs (AMD EPYC).", "one phase's search with PET-MAD, and its r²SCAN+rVV10 relaxations, 5 runs (96 atoms): 323 to 881 s each on 8 vCPUs (AMD EPYC)."]}